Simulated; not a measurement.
{"formula": "Rb3BAsP", "space_group": "Cc", "property": "orbital make-up of the electronic states", "method": {"name": "r²SCAN+rVV10, with Löwdin's projections of the states", "program": "our DFT code", "known_error": "In our tests on 61 crystals, our DFT code and VASP agreed within 0.05 eV on a centre and 1 point on a share nine times in ten, but another choice of orbitals often changes a share by 10 to 60% of itself, and typically moves a centre by 0.1 eV, or by 0.3 for an early metal's d and 0.7 for a metal's p."}, "notes": ["Our DFT code projects the states on free atoms' orbitals, made orthogonal by Löwdin's method, and our own script averages over energy, so counts and shares are approximate.", "A shell's centre is the mean energy of the middle 80% of its filled states, over all its element's atoms, and its marks are the means around their 10% and 90% points. Its count includes its share of the bonds, so a formally empty shell has one too.", "Energies are from the valence-band top, and states are counted down to −17 eV. A shell may have gaps between its marks, so its centre is a mean and needn't be a level. Weight in a distant band can pull a mark far out, and the centre too.", "The shares of the highest filled and the lowest empty state are means over any states that are degenerate with them. Those within 0.3 eV can differ, since a flatter band nearby can outweigh that state.", "These states are calculated without spin–orbit coupling, which would split Rb 4p.", "The remaining notes are on the crystal's structure and ground state.", "The gap in r²SCAN+rVV10 is typically 20 to 30% too narrow, by our tests."], "caution": "Some of these results are doubtful; see the notes after them.", "structure": {"cell": {"a": 9.588, "b": 9.258, "c": 9.513, "beta": 111.01}, "sites": [["Rb", "4a", 0, 0.0511, 0], ["Rb", "4a", 0.0873, 0.4477, 0.033], ["Rb", "4a", 0.2934, 0.1527, 0.7688], ["B", "4a", 0.2994, 0.217, 0.2625], ["As", "4a", 0.1719, 0.2195, 0.3729], ["P", "4a", 0.4201, 0.2208, 0.1598]], "relaxed_in": "r²SCAN+rVV10", "starting_structure": "a guess, made by putting other elements into another crystal's structure, and relaxing or resizing it with learned potentials"}, "values": {"filled_shells": {"Rb 4p": {"electrons_per_atom": 6.0, "centre_eV": -11.64, "lower_mark_eV": -12.0, "upper_mark_eV": -11.3}, "B 2p": {"electrons_per_atom": 2.6, "centre_eV": null, "lower_mark_eV": null, "upper_mark_eV": -1.7}, "As 4s": {"electrons_per_atom": 1.6, "centre_eV": -9.37, "lower_mark_eV": -11.2, "upper_mark_eV": -3.7}, "As 4p": {"electrons_per_atom": 4.2, "centre_eV": -1.32, "lower_mark_eV": -3.8, "upper_mark_eV": -0.2}, "P 3p": {"electrons_per_atom": 4.2, "centre_eV": -1.59, "lower_mark_eV": -4.1, "upper_mark_eV": -0.2}}, "shares_within_0.3_eV_of_the_valence_band_top_percent": {"As 4p": 52, "P 3p": 41, "B 2p": 1, "the rest": 6}, "shares_within_0.3_eV_of_the_conduction_band_bottom_percent": {"B 2p": 24, "P 3p": 4, "As 4p": 4, "As 4s": 3, "the rest": 65}, "shares_of_the_highest_filled_state_percent": {"As 4p": 51, "P 3p": 45, "the rest": 3}, "shares_of_the_lowest_empty_state_percent": {"As 4s": 10, "P 3p": 1, "the rest": 89}}, "ground_state": {"method": "r²SCAN+rVV10", "program": "our DFT code", "energy_above_hull_meV_per_atom": 0, "magnetic_order": "none"}, "notes_on_the_results": {"notes": ["Part of B 2p lies far down, among the s bands, which pull its lower mark down to −9.7 eV, and can pull its centre too, which comes out at −3.61 eV, so neither is given as a value.", "The highest energy at which Rb 4p holds most of the states is −11.26 eV, and the next band begins 0.45 eV above that.", "The rest of the states lies in shells that aren't named, such as most elements' outer s, or in no orbital, as between the atoms. At the conduction-band bottom it is so large that the named shells are a poor description. Most metals' empty p shells aren't projected on, so their neighbours' counts and shares take in part of that weight."]}, "run_times": {"this_property": ["Our DFT code, r²SCAN+rVV10 single point with density of states (12 atoms, 48 k-points, 567-point k-mesh for the density of states): 73 s on 16 vCPUs (Intel Xeon)."]}}